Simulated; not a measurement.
{"formula": "K3PbIrO6", "space_group": "R-3c", "property": "orbital make-up of the electronic states", "method": {"name": "r²SCAN, with Löwdin's projections of the states", "program": "our DFT code", "known_error": "In our tests on 61 crystals, our DFT code and VASP agreed within 0.05 eV on a centre and 1 point on a share nine times in ten, but another choice of orbitals often changes a share by 10 to 60% of itself, and typically moves a centre by 0.1 eV, or by 0.3 for an early metal's d and 0.7 for a metal's p."}, "notes": ["Our DFT code projects the states on free atoms' orbitals, made orthogonal by Löwdin's method, and our own script averages over energy, so counts and shares are approximate.", "A shell's centre is the mean energy of the middle 80% of its filled states, over all its element's atoms, and its marks are the means around their 10% and 90% points. Its count includes its share of the bonds, so a formally empty shell has one too.", "What a shell has below the lowest energy that is counted, as in the 2s bands of N, O and F, is left out, so its count can be short.", "Energies are from the valence-band top, and states are counted down to −12 eV, or −17 for K 3p and Pb 6s. A shell may have gaps between its marks, so its centre is a mean and needn't be a level. Weight in a distant band can pull a mark far out, and the centre too.", "The shares of the highest filled and the lowest empty state are means over any states that are degenerate with them. Those within 0.3 eV can differ, since a flatter band nearby can outweigh that state.", "The rest of the states lies in shells that aren't named, such as most elements' outer s, or in no orbital, as between the atoms. Most metals' empty p shells aren't projected on, so their neighbours' counts and shares take in part of that weight.", "These states are calculated without spin–orbit coupling, which would split Ir 5d and Pb 6p, and could mix or swap the make-up of the band edges.", "The remaining notes are on the crystal's structure and ground state.", "The ground state's two gaps alone don't show whether spin–orbit coupling has inverted the bands.", "With spin–orbit coupling a gap in r²SCAN is usually too narrow, unless the bands are inverted, so it needn't be nearer the real one than the gap without.", "The magnetic orders were compared without spin–orbit coupling, which is strong on Ir, and can change which is lowest.", "r²SCAN can choose the wrong magnetic order, or give one to a crystal that really has none."], "caution": "The crystal's structure or ground state is in some doubt; see the notes after the results.", "structure": {"cell": {"a": 10.289, "c": 11.745}, "sites": [["K", "18e", 0.361, 0, 0.25], ["Pb", "6a", 0, 0, 0.25], ["Ir", "6b", 0, 0, 0], ["O", "36f", 0.016, 0.155, 0.395]], "relaxed_in": "r²SCAN", "starting_structure": "a guess, made by putting other elements into another crystal's structure, and relaxing or resizing it with learned potentials"}, "values": {"filled_shells": {"K 3p": {"electrons_per_atom": 6.0, "centre_eV": -12.6, "lower_mark_eV": -12.7, "upper_mark_eV": -12.5}, "Pb 6s": {"electrons_per_atom": 1.3, "centre_eV": -6.94, "lower_mark_eV": -8.4, "upper_mark_eV": -1.8}, "Pb 6p": {"electrons_per_atom": 0.9, "centre_eV": -3.58, "lower_mark_eV": -6.0, "upper_mark_eV": -0.9}, "Ir 5d": {"electrons_per_atom": 6.2, "centre_eV": -4.46, "lower_mark_eV": -6.2, "upper_mark_eV": -0.5}, "O 2p": {"electrons_per_atom": 4.9, "centre_eV": -2.83, "lower_mark_eV": -5.7, "upper_mark_eV": -1.2}}, "shares_within_0.3_eV_of_the_valence_band_top_percent": {"Ir 5d": 51, "O 2p": 40, "Pb 6p": 4, "Pb 6s": 3, "the rest": 2}, "shares_within_0.3_eV_of_the_conduction_band_bottom_percent": {"Ir 5d": 50, "O 2p": 42, "Pb 6p": 4, "the rest": 4}, "shares_of_the_highest_filled_state_percent": {"Ir 5d": 52, "O 2p": 40, "Pb 6p": 4, "Pb 6s": 1, "the rest": 2}, "shares_of_the_lowest_empty_state_percent": {"Ir 5d": 51, "O 2p": 40, "Pb 6p": 5, "the rest": 4}}, "ground_state": {"method": "r²SCAN", "program": "our DFT code", "energy_above_hull_meV_per_atom": 0, "magnetic_order": "antiferromagnetic"}, "notes_on_the_results": {"notes": ["The highest energy at which K 3p holds most of the states is −12.44 eV, and the next band begins 3.95 eV above that.", "The remaining notes are on the crystal's structure and ground state.", "Without a U, the gap in r²SCAN of a compound with moments on an open d shell can be several times too narrow."]}, "run_times": {"this_property": ["Our DFT code, r²SCAN single point with density of states (22 atoms, 4×4×4 k-mesh, 8×8×8 k-mesh for the density of states, spin-polarised): 48 s on 16 vCPUs (AMD EPYC)."]}}